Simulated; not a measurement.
{"formula": "La2AlSn2", "space_group": "Immm", "property": "orbital make-up of the electronic states", "method": {"name": "r²SCAN, with Löwdin's projections of the states", "program": "our DFT code", "known_error": "In our tests on 61 crystals, our DFT code and VASP agreed within 0.05 eV on a centre and 1 point on a share nine times in ten, but another choice of orbitals often changes a share by 10 to 60% of itself, and typically moves a centre by 0.1 eV, or by 0.3 for an early metal's d and 0.7 for a metal's p."}, "notes": ["Our DFT code projects the states on free atoms' orbitals, made orthogonal by Löwdin's method, and our own script averages over energy, so counts and shares are approximate.", "A shell's centre is the mean energy of the middle 80% of its filled states, over all its element's atoms, and its marks are the means around their 10% and 90% points. Its count includes its share of the bonds, so a formally empty shell has one too.", "Energies are from the Fermi level, and states are counted down to −12 eV, or −17 for La 5d, Al 3p, Sn 5s and Sn 5p. A shell may have gaps between its marks, so its centre is a mean and needn't be a level. Weight in a distant band can pull a mark far out, and the centre too.", "Densities of states are of both spins, and are converged to about 5%, except beside narrow peaks and in dips. Those at the Fermi level are averaged over about 0.1 eV, so beside a steep edge they take in its tail.", "The rest of the states lies in shells that aren't named, such as most elements' outer s, or in no orbital, as between the atoms. Most metals' empty p shells aren't projected on, so their neighbours' counts and shares take in part of that weight.", "The d shell of La is wide enough to take in part of the neighbours' states, so its weight in the filled states and at the Fermi level can be too high.", "The f shell of La is empty in the free atom, so its count is mixed in from other states, and its weight in the filled states and at the Fermi level depends much on the projection.", "These states are calculated without spin–orbit coupling, which would split Sn 5p."], "caution": "The crystal's structure or ground state is in some doubt; see the notes after the results.", "structure": {"cell": {"a": 4.492, "b": 6.621, "c": 9.706}, "sites": [["La", "4i", 0, 0, 0.2901], ["Al", "2b", 0, 0.5, 0.5], ["Sn", "4g", 0, 0.2698, 0]], "relaxed_in": "r²SCAN", "starting_structure": "a guess, made by putting other elements into a structure that a learned potential had relaxed, and scaling its cell"}, "values": {"filled_shells": {"La 5d": {"electrons_per_atom": 2.1, "centre_eV": -1.66, "lower_mark_eV": -6.0, "upper_mark_eV": -0.3}, "La 4f": {"electrons_per_atom": 0.1, "centre_eV": -1.33, "lower_mark_eV": -4.3, "upper_mark_eV": -0.2}, "Al 3p": {"electrons_per_atom": 2.1, "centre_eV": -2.62, "lower_mark_eV": -7.6, "upper_mark_eV": -0.6}, "Sn 5s": {"electrons_per_atom": 1.3, "centre_eV": -7.32, "lower_mark_eV": -8.9, "upper_mark_eV": -3.3}, "Sn 5p": {"electrons_per_atom": 2.8, "centre_eV": -2.26, "lower_mark_eV": -5.4, "upper_mark_eV": -0.7}}, "states_at_the_fermi_level_per_eV_per_atom": 0.39, "mean_states_per_eV_per_atom_in_ranges_from_the_fermi_level": {"−1.5 to 0 eV": 0.75, "−0.3 to 0 eV": 0.52, "0 to 0.3 eV": 0.52, "0 to 1.5 eV": 0.64}, "shares_at_the_fermi_level_percent": {"La 5d": 58, "Sn 5p": 19, "Al 3p": 7, "La 4f": 5, "Sn 5s": 2, "the rest": 8}, "states_at_the_fermi_level_per_eV_per_atom_of_its_element": {"La 5d": 0.57, "La 4f": 0.054, "Al 3p": 0.14, "Sn 5s": 0.023, "Sn 5p": 0.19}}, "ground_state": {"method": "r²SCAN", "program": "our DFT code", "energy_above_hull_meV_per_atom": 69, "magnetic_order": "ferromagnetic"}, "notes_on_the_results": {"notes": ["Within 1.5 eV of the Fermi level the density of states, per eV and atom and averaged over about 0.1 eV, is highest (1.21) at the upper end of that range. Within 1.5 eV of the Fermi level it is lowest (0.31) at +0.50 eV.", "The remaining notes are on the crystal's structure and ground state.", "DFT often gives a metal weak moments that the real one lacks, so this one's may not be real."]}, "run_times": {"this_property": ["Our DFT code, r²SCAN single point with density of states (5 atoms, 10×10×10 k-mesh, 18×18×18 k-mesh for the density of states, spin-polarised): 68 s on 16 vCPUs (AMD EPYC)."]}}